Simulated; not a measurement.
{"formula": "Nb5GaAs2", "space_group": "I4/mcm", "property": "plasma frequency and Fermi velocity", "method": {"name": "r²SCAN", "program": "The DFT code and BoltzTraP2 26.3.1", "known_error": "In our tests on 28 metals, its plasma frequencies missed the measured ones by 13% in the median and were mostly too high, most of all in the magnets Fe and FeSn, at 1.7 and 2.6 times the measured."}, "notes": ["BoltzTraP2 interpolated the bands from 1380 irreducible k-points. The sums over the Fermi surface are at 300 K, without spin–orbit coupling. The plasma frequency is Drude's, unscreened. All electrons are taken to have one mean free path λ, which isn't calculated. Correlations that make electrons heavier are left out."], "values": {"plasma_frequency_eV": 3.21, "rms_fermi_velocity_1e5_m_per_s": 3.77, "resistivity_times_mean_free_path_1e-16_ohm_m2": 19.6, "lowest_plasma_frequency_eV": 2.96, "highest_plasma_frequency_eV": 3.65, "resistivity_times_mean_free_path_along_best_axis_1e-16_ohm_m2": 15.7, "resistivity_times_mean_free_path_along_worst_axis_1e-16_ohm_m2": 22.4}, "structure": {"cell": {"a": 10.142, "c": 5.149}, "sites": [["Nb", "4b", 0, 0.5, 0.25], ["Nb", "16k", 0.0759, 0.2236, 0], ["Ga", "4a", 0, 0, 0.25], ["As", "8h", 0.166, 0.666, 0]], "relaxed_in": "r²SCAN", "starting_structure": "a guess, made by putting other elements into another crystal's structure, and relaxing or resizing it with learned potentials"}, "ground_state": {"method": "r²SCAN", "program": "dft", "energy_above_hull_meV_per_atom": 0, "magnetic_order": "none"}, "notes_on_the_results": {"notes": ["The plasma frequency is 2.96 eV in the ab plane and 3.65 along c, with a root mean square of 3.21. On their own k-mesh, these sums have 0.46 states per eV and atom at the Fermi level.", "The resistivity times λ is 22.4 × 10⁻¹⁶ Ω m² in the ab plane and 15.7 along c, with a harmonic mean of 19.6."]}, "run_times": {"this_property": ["r²SCAN single point with band energies, 10 runs (16 atoms, 160 k-points): from 11 s (bands at 42 k-points) to 41 s (bands at 690 k-points) on 16 vCPUs (AMD EPYC), summing to 5.1 min.", "BoltzTraP2, band interpolation and Boltzmann transport, 5 runs (16 atoms, 8 bands): from 4 s (42 irreducible k-points) to 21 s (1,380 irreducible k-points) on 4 vCPUs (AMD EPYC), summing to 40 s.", "Together these used 85 vCPU-minutes."]}}